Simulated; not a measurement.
{"material": "R-3m B₆P(01-12) on I-42d MgSiAs₂(100)", "family": "junctions of semiconductors and insulators", "design": {"substrate": "MgSiAs2", "film": "B6P", "fit": 1}, "method": "One abrupt interface between two stoichiometric slabs in vacuum, at 0 K, with the film strained to the substrate. Indices are on the axes of each space group's standard setting. Each crystal was relaxed beforehand in r²SCAN+rVV10 in VASP. The learned potential PET-MAD ranked its faces and endings, and with D3 chose the arrangement, and but for magnetic metals and some other magnets set the film's thinning and inner displacements and each slab's far face, which DFT holds as they are. r²SCAN+rVV10 in our DFT code (PAW, 480 eV, dipole correction) relaxed up to 6 Å on each side of the interface, and the same atoms of each slab alone, for up to three pairs of endings. The values are those of the pair with the highest work of separation less the cost of its two cuts, which is the potential's less what the bare slabs gain in DFT. Band edges are those of the unstrained bulk crystals in HSE06, plus any spin–orbit shift from r²SCAN in VASP, lined up by the atoms' potentials in each slab's middle, and followed to the interface along any field there.", "check_against_measurements": {"summary": "The valence offsets were compared with published measurements on 103 pairs, whatever face was measured, and the conduction offsets on 40, many of them derived from measured gaps. They were 0.91 and 0.93 eV off (root mean square). Half of the valence offsets were within 0.38 eV, but 19 missed by over 1 eV, and the worst by 3.9 eV. Sorted afterwards, those with a face that is said to be made neutral by a partly filled plane, or with a warning of a field, did no better than predicting no change, and those with a gap of over 6 eV were about 1.2 eV off. The work and the dipole are unchecked. About a fifth of the library was added after this comparison: most of its magnets, ordered alloys and semimetals, every crystal of over 24 atoms, and those with Pr, Nd or a noble gas.", "properties": {"valence offset": {"bar": "missed, with a mean error in a change of 0.92 eV, against a bar of 0.35 and 1.76 for predicting no change", "least_change_taken_as_resolved": "0.95 eV"}, "conduction offset": {"bar": "missed, with a mean error in a change of 0.70 eV, against a bar of 0.35 and 1.42 for predicting no change", "least_change_taken_as_resolved": "0.95 eV"}}}, "warnings": ["Nothing tests how far the two crystals would react in time, or whether this interface could be grown. Other faces, endings or oxygen contents can give very different values."], "caution": "Some of these results are doubtful; see the notes after them.", "substrate": {"formula": "MgSiAs2", "space_group": "I-42d", "lattice_lengths_A": [5.901, 5.901, 10.67], "face": "(100)", "cells_in_the_ending": 1, "outer_planes_before_relaxing": "MgSi, As₃ at 1.4 Å, As at 1.7 Å, Mg₂Si₂ at 3.0 Å (the cut goes through a plane of Mg₂Si₂, and leaves it partly filled, with MgSi)", "on_the_relaxed_bare_face": "each element's outermost atom lies at a depth of 0.0 Å for Mg, 0.3 Å for As and 1.0 Å for Si", "hse06_gap_eV": 1.76, "r2scan_rvv10_gap_without_spin_orbit_coupling_eV": 1.47, "spin_orbit_coupling_included": true, "bare_ionisation_energy_eV": 5.32, "bare_electron_affinity_eV": 3.56}, "film": {"formula": "B6P", "space_group": "R-3m", "lattice_lengths_A": [5.972, 5.972, 11.814], "face": "(01-12)", "cells_in_the_ending": 1, "outer_planes_before_relaxing": "B₃, P at 0.7 Å, B₃ at 1.1 Å, B₃ at 1.7 Å", "on_the_relaxed_bare_face": "each element's outermost atom lies at a depth of 0.0 Å for B and 0.4 Å for P", "note": "The lattice lengths are the unstrained crystal's, and the bare levels the strained film's.", "hse06_gap_eV": 3.2, "r2scan_rvv10_gap_without_spin_orbit_coupling_eV": 2.64, "spin_orbit_coupling_included": false, "bare_ionisation_energy_eV": 6.62, "bare_electron_affinity_eV": 3.42}, "fit": "2 cells of B₆P(01-12) on 1 of MgSiAs₂(100), with [2-1-10] along [010], in 63.0 Å² and 204 atoms; the film is strained by +1.9% and −1.2% in the plane and +0.0% along its normal", "values": {"valence_offset_eV": -0.88, "conduction_offset_eV": 0.57, "work_of_separation_J_per_m2": 2.72, "shortest_distance_across_A": 2.03, "interface_dipole_eV": 0.42, "alignment": "straddling (type I), with the lower conduction edge in MgSiAs₂ and the higher valence edge in MgSiAs₂"}, "standard_errors": {}, "definitions": {"valence_offset_eV": "The film's valence edge less the substrate's.", "conduction_offset_eV": "The film's conduction edge less the substrate's.", "work_of_separation_J_per_m2": "The energy to part the interface into two relaxed slabs, with the film still strained.", "shortest_distance_across_A": "The shortest distance between an atom of the substrate and one of the film.", "interface_dipole_eV": "How far joining raises the film's levels against the substrate's, from where a common vacuum level puts them."}, "search": ["the learned potential PET-MAD, with D3's dispersion, relaxed 64 placings of 2 pairs of endings, and has a work of separation of 3.04 J/m² for this one", "MgSiAs₂ ends, before relaxing and in one cell of its face, in MgSi, As₃ at 1.4 Å, As at 1.7 Å, Mg₂Si₂ at 3.0 Å (the cut goes through a plane of Mg₂Si₂, and leaves it partly filled, with MgSi)", "B₆P ends, before relaxing and in one cell of its face, in B₃, P at 0.7 Å, B₃ at 1.1 Å, B₃ at 1.7 Å"], "other_endings": ["in the same DFT with MgSiAs₂ ending in As₂, Mg₂Si₂ at 1.5 Å, As₃ at 2.9 Å (the cut goes through a plane of As₄, and leaves it partly filled, with As₂), which ranks 0.67 J/m² behind: valence offset −1.18 eV, conduction offset +0.26 eV, dipole −0.09 eV and work of separation 1.97 J/m², with a bare ionisation energy of 5.53 eV for MgSiAs₂ and B–As nearest across (its joined cell's furthest atom, of As, moved 1.87 Å; less sure, for a rearranged joined cell)"], "bonding": "shortest distance across 2.03 Å (B–Si, the film's atom first); contacts within 1.17 times their covalent radii and 0.7 Å of both atoms' shortest: B–Si 1.6 per nm² at 2.03 Å, B–As 6.4 per nm² at 2.07–2.17 Å, B–Mg 1.6 per nm² at 2.24 Å, P–Si 1.6 per nm² at 2.28 Å, P–Mg 1.6 per nm² at 2.49 Å", "structure": {"cell_A": [[5.901, 0.0, 0.0], [0.0, 10.67, 0.0], [0.0, 0.0, 56.0]], "symbols": "Mg Si As As As As Mg Mg Si Si As As As As Mg Mg Si Si As As As As Mg Mg Si Si As As As As Mg Mg Si Si As As As As Mg Mg Si Si As As As As Mg Mg Si Si As As As As Mg Mg Si Si As As As As Mg Si B B B P B B B B B B P B B B B B B P B B B B B B P B B B B B B P B B B B B B P B B B B B B P B B B B B B P B B B B B B P B B B B B B P B B B B B B P B B B B B B P B B B B B B P B B B B B B P B B B B B B P B B B B B B P B B B B B B P B B B B B B P B B B B B B P B B B B B B P B B B", "substrate_atoms": 64, "positions_from_the_learned_potential_A": [[0.41, 10.38, 8.45], [5.18, 6.38, 6.85], [5.11, 4.64, 8.34], [0.96, 6.45, 8.56], [2.06, 1.56, 8.33], [4.19, 9.03, 8.64], [3.01, 5.28, 9.88], [0.19, 2.61, 9.88], [2.95, 0.05, 9.89], [5.77, 7.96, 10.07], [1.45, 9.34, 11.19], [4.25, 1.35, 11.41], [4.56, 6.62, 11.53], [1.49, 4.01, 11.65], [0.0, 0.0, 12.92], [2.95, 8.0, 12.92], [0.0, 5.33, 12.92], [2.95, 2.67, 12.92], [4.43, 4.0, 14.18], [1.26, 6.67, 14.4], [1.69, 1.33, 14.4], [4.43, 9.34, 14.61], [2.95, 5.33, 15.87], [0.0, 2.67, 15.87], [2.95, 0.0, 15.87], [0.0, 8.0, 15.87], [1.48, 9.34, 17.13], [4.21, 1.33, 17.35], [4.64, 6.67, 17.35], [1.48, 4.0, 17.56], [0.0, 0.0, 18.82], [2.95, 8.0, 18.82], [0.0, 5.33, 18.82], [2.95, 2.67, 18.82], [4.43, 4.0, 20.08], [1.26, 6.67, 20.3], [1.69, 1.33, 20.3], [4.43, 9.34, 20.51], [2.95, 5.33, 21.77], [0.0, 2.67, 21.77], [2.95, 0.0, 21.77], [0.0, 8.0, 21.77], [1.48, 9.34, 23.03], [4.21, 1.33, 23.25], [4.64, 6.67, 23.25], [1.48, 4.0, 23.46], [0.0, 0.0, 24.72], [2.95, 8.0, 24.72], [0.0, 5.33, 24.72], [2.95, 2.67, 24.72], [4.34, 4.06, 25.98], [1.27, 6.74, 26.14], [1.77, 1.28, 26.2], [4.34, 9.31, 26.48], [2.82, 5.41, 27.73], [0.11, 2.76, 27.44], [2.97, 0.02, 27.84], [5.89, 7.99, 27.68], [1.34, 9.31, 29.08], [4.61, 1.33, 29.03], [4.95, 6.26, 28.91], [1.38, 3.92, 29.3], [3.45, 8.12, 29.77], [3.28, 2.94, 30.09], [5.41, 0.97, 49.15], [4.6, 7.69, 49.04], [0.32, 7.69, 49.04], [2.46, 10.46, 48.8], [3.95, 0.89, 48.28], [0.97, 0.89, 48.28], [5.41, 8.86, 47.96], [5.41, 10.58, 47.8], [0.94, 7.86, 47.47], [3.98, 7.85, 47.47], [2.46, 8.94, 47.15], [0.44, 1.02, 46.58], [4.48, 1.03, 46.58], [5.41, 7.86, 46.45], [2.45, 9.74, 45.43], [1.52, 0.56, 45.32], [3.39, 0.57, 45.32], [5.4, 8.73, 44.74], [1.07, 9.75, 44.39], [3.83, 9.77, 44.39], [2.46, 1.66, 44.1], [2.45, 8.76, 43.9], [3.84, 0.68, 43.62], [1.08, 0.66, 43.62], [5.42, 1.69, 43.27], [3.39, 9.85, 42.68], [1.53, 9.85, 42.68], [2.47, 0.68, 42.57], [5.4, 7.88, 41.55], [4.48, 9.38, 41.44], [0.44, 9.38, 41.43], [2.45, 1.54, 40.85], [4.02, 7.88, 40.5], [0.88, 7.9, 40.5], [5.41, 10.47, 40.21], [5.41, 1.57, 40.01], [0.89, 9.48, 39.73], [4.03, 9.47, 39.73], [2.47, 10.5, 39.38], [0.44, 7.99, 38.79], [4.48, 7.99, 38.79], [5.42, 9.49, 38.68], [2.45, 0.68, 37.66], [1.53, 2.18, 37.55], [3.39, 2.18, 37.54], [5.4, 10.34, 36.96], [1.07, 0.69, 36.61], [3.83, 0.71, 36.61], [2.46, 8.61, 36.32], [2.45, 10.37, 36.12], [3.84, 2.29, 35.84], [1.08, 2.27, 35.84], [5.42, 8.64, 35.47], [3.4, 0.79, 34.91], [1.53, 0.79, 34.88], [2.45, 7.64, 34.8], [5.45, 9.48, 33.74], [4.5, 0.31, 33.67], [0.46, 0.33, 33.59], [2.45, 8.46, 33.07], [4.03, 9.49, 32.74], [0.93, 9.53, 32.62], [5.38, 1.42, 32.42], [5.41, 8.53, 32.19], [0.86, 0.5, 31.83], [3.98, 0.4, 32.01], [2.48, 1.53, 31.67], [0.33, 9.71, 30.93], [4.49, 9.63, 31.08], [5.25, 0.49, 30.85], [5.41, 6.3, 49.15], [4.6, 2.36, 49.04], [0.32, 2.35, 49.04], [2.46, 5.12, 48.8], [3.95, 6.22, 48.28], [0.97, 6.22, 48.28], [5.41, 3.52, 47.96], [5.41, 5.25, 47.8], [0.94, 2.52, 47.47], [3.98, 2.52, 47.47], [2.46, 3.6, 47.15], [0.44, 6.36, 46.58], [4.48, 6.36, 46.58], [5.41, 2.53, 46.45], [2.45, 4.41, 45.43], [1.52, 5.9, 45.32], [3.39, 5.9, 45.32], [5.4, 3.39, 44.74], [1.07, 4.41, 44.39], [3.83, 4.43, 44.39], [2.46, 7.0, 44.1], [2.45, 3.43, 43.9], [3.84, 6.01, 43.62], [1.08, 5.99, 43.62], [5.42, 7.03, 43.27], [3.39, 4.52, 42.68], [1.53, 4.52, 42.68], [2.47, 6.02, 42.57], [5.4, 2.54, 41.55], [4.48, 4.04, 41.44], [0.44, 4.04, 41.43], [2.45, 6.87, 40.85], [4.02, 2.55, 40.5], [0.88, 2.57, 40.5], [5.41, 5.13, 40.21], [5.41, 6.9, 40.01], [0.89, 4.15, 39.73], [4.03, 4.13, 39.73], [2.47, 5.16, 39.38], [0.44, 2.66, 38.79], [4.48, 2.66, 38.79], [5.42, 4.16, 38.68], [2.45, 6.01, 37.66], [1.53, 7.51, 37.55], [3.39, 7.52, 37.54], [5.4, 5.01, 36.96], [1.07, 6.02, 36.61], [3.83, 6.04, 36.61], [2.46, 3.27, 36.32], [2.45, 5.04, 36.12], [3.84, 7.62, 35.84], [1.08, 7.6, 35.84], [5.42, 3.31, 35.5], [3.39, 6.14, 34.91], [1.52, 6.14, 34.9], [2.46, 2.29, 34.82], [5.42, 4.17, 33.8], [4.47, 5.67, 33.67], [0.42, 5.68, 33.64], [2.45, 3.18, 33.17], [4.02, 4.17, 32.81], [0.89, 4.19, 32.73], [5.36, 6.75, 32.38], [5.41, 3.17, 32.31], [0.84, 5.78, 31.92], [3.95, 5.73, 31.99], [2.42, 6.79, 31.56], [0.36, 4.28, 31.05], [4.47, 4.19, 31.14], [5.3, 5.75, 30.88]], "relaxed_positions_A": [[0.41, 10.38, 8.45], [5.18, 6.38, 6.85], [5.11, 4.64, 8.34], [0.96, 6.45, 8.56], [2.06, 1.56, 8.33], [4.19, 9.03, 8.64], [3.01, 5.28, 9.88], [0.19, 2.61, 9.88], [2.95, 0.05, 9.89], [5.77, 7.96, 10.07], [1.45, 9.34, 11.19], [4.25, 1.35, 11.41], [4.56, 6.62, 11.53], [1.49, 4.01, 11.65], [0.0, 0.0, 12.92], [2.95, 8.0, 12.92], [0.0, 5.33, 12.92], [2.95, 2.67, 12.92], [4.43, 4.0, 14.18], [1.26, 6.67, 14.4], [1.69, 1.33, 14.4], [4.43, 9.34, 14.61], [2.95, 5.33, 15.87], [0.0, 2.67, 15.87], [2.95, 0.0, 15.87], [0.0, 8.0, 15.87], [1.48, 9.34, 17.13], [4.21, 1.33, 17.35], [4.64, 6.67, 17.35], [1.48, 4.0, 17.56], [0.0, 0.0, 18.82], [2.95, 8.0, 18.82], [0.0, 5.33, 18.82], [2.95, 2.67, 18.82], [4.43, 4.0, 20.08], [1.26, 6.67, 20.3], [1.69, 1.33, 20.3], [4.43, 9.34, 20.51], [2.95, 5.33, 21.77], [0.0, 2.67, 21.77], [2.95, 0.0, 21.77], [0.0, 8.0, 21.77], [1.48, 9.34, 23.03], [4.21, 1.33, 23.25], [4.64, 6.67, 23.25], [1.48, 4.0, 23.46], [0.0, 0.0, 24.72], [2.95, 8.0, 24.72], [0.0, 5.33, 24.72], [2.95, 2.67, 24.72], [4.33, 4.08, 25.99], [1.26, 6.75, 26.13], [1.78, 1.27, 26.21], [4.33, 9.31, 26.48], [2.79, 5.44, 27.75], [0.11, 2.75, 27.42], [2.96, 0.01, 27.85], [5.86, 7.99, 27.68], [1.34, 9.28, 29.08], [4.62, 1.32, 29.03], [4.98, 6.22, 28.9], [1.37, 3.9, 29.29], [3.47, 8.11, 29.72], [3.29, 2.93, 30.07], [5.42, 0.97, 49.19], [4.61, 7.69, 49.08], [0.32, 7.69, 49.08], [2.46, 10.46, 48.83], [3.95, 0.89, 48.32], [0.98, 0.89, 48.31], [5.42, 8.86, 48.0], [5.41, 10.58, 47.83], [0.95, 7.86, 47.5], [3.98, 7.86, 47.5], [2.46, 8.94, 47.19], [0.44, 1.03, 46.61], [4.48, 1.03, 46.62], [5.41, 7.87, 46.49], [2.46, 9.75, 45.46], [1.53, 0.57, 45.35], [3.4, 0.57, 45.36], [5.41, 8.73, 44.78], [1.08, 9.75, 44.42], [3.84, 9.77, 44.43], [2.47, 1.66, 44.14], [2.46, 8.77, 43.94], [3.85, 0.68, 43.66], [1.09, 0.66, 43.66], [5.42, 1.7, 43.3], [3.4, 9.86, 42.72], [1.53, 9.86, 42.72], [2.47, 0.69, 42.6], [5.4, 7.88, 41.59], [4.48, 9.38, 41.47], [0.44, 9.38, 41.47], [2.45, 1.54, 40.89], [4.03, 7.89, 40.53], [0.89, 7.91, 40.54], [5.42, 10.47, 40.25], [5.41, 1.57, 40.05], [0.9, 9.49, 39.77], [4.04, 9.47, 39.77], [2.47, 10.5, 39.41], [0.44, 8.0, 38.83], [4.48, 8.0, 38.83], [5.42, 9.5, 38.71], [2.45, 0.68, 37.7], [1.53, 2.18, 37.58], [3.39, 2.19, 37.58], [5.4, 10.35, 37.0], [1.08, 0.69, 36.64], [3.84, 0.71, 36.65], [2.47, 8.61, 36.36], [2.46, 10.38, 36.16], [3.85, 2.29, 35.88], [1.09, 2.27, 35.88], [5.43, 8.65, 35.51], [3.41, 0.79, 34.94], [1.54, 0.79, 34.92], [2.46, 7.65, 34.82], [5.46, 9.48, 33.77], [4.5, 0.3, 33.69], [0.47, 0.32, 33.62], [2.46, 8.44, 33.08], [4.04, 9.48, 32.76], [0.93, 9.52, 32.65], [5.38, 1.41, 32.45], [5.41, 8.52, 32.24], [0.87, 0.48, 31.85], [3.98, 0.39, 32.02], [2.49, 1.52, 31.68], [0.33, 9.69, 30.96], [4.48, 9.6, 31.06], [5.27, 0.48, 30.87], [5.42, 6.3, 49.19], [4.61, 2.36, 49.08], [0.32, 2.36, 49.08], [2.46, 5.13, 48.83], [3.95, 6.23, 48.32], [0.98, 6.23, 48.31], [5.42, 3.53, 48.0], [5.41, 5.25, 47.83], [0.95, 2.52, 47.5], [3.98, 2.52, 47.5], [2.46, 3.61, 47.19], [0.44, 6.36, 46.61], [4.48, 6.36, 46.62], [5.41, 2.53, 46.49], [2.46, 4.41, 45.46], [1.53, 5.9, 45.35], [3.4, 5.91, 45.36], [5.41, 3.4, 44.78], [1.08, 4.42, 44.42], [3.84, 4.44, 44.43], [2.47, 7.0, 44.14], [2.46, 3.43, 43.94], [3.85, 6.02, 43.66], [1.09, 6.0, 43.66], [5.42, 7.03, 43.3], [3.4, 4.52, 42.72], [1.53, 4.52, 42.72], [2.47, 6.02, 42.6], [5.4, 2.55, 41.59], [4.48, 4.05, 41.47], [0.44, 4.05, 41.47], [2.45, 6.88, 40.89], [4.03, 2.55, 40.53], [0.89, 2.57, 40.54], [5.42, 5.14, 40.25], [5.41, 6.91, 40.05], [0.9, 4.15, 39.77], [4.04, 4.14, 39.77], [2.47, 5.17, 39.41], [0.44, 2.66, 38.83], [4.48, 2.66, 38.83], [5.42, 4.16, 38.71], [2.45, 6.02, 37.7], [1.53, 7.52, 37.58], [3.39, 7.52, 37.58], [5.4, 5.01, 37.0], [1.08, 6.03, 36.64], [3.84, 6.05, 36.65], [2.47, 3.28, 36.36], [2.46, 5.04, 36.16], [3.85, 7.63, 35.88], [1.09, 7.61, 35.88], [5.42, 3.31, 35.53], [3.39, 6.14, 34.94], [1.53, 6.14, 34.93], [2.46, 2.3, 34.85], [5.43, 4.16, 33.83], [4.47, 5.66, 33.69], [0.43, 5.67, 33.66], [2.45, 3.16, 33.18], [4.02, 4.17, 32.83], [0.9, 4.18, 32.75], [5.37, 6.74, 32.42], [5.41, 3.17, 32.34], [0.86, 5.76, 31.93], [3.96, 5.72, 32.0], [2.43, 6.78, 31.56], [0.36, 4.27, 31.08], [4.48, 4.17, 31.15], [5.31, 5.75, 30.89]], "largest_force_eV_per_A": 0.023}, "notes_on_the_results": {"known_limit": "Our DFT code often warns that a k-mesh, which is shifted off Γ, lacks the crystal's symmetry. For 107 bulk crystals with that warning, the HSE06 gaps were within 0.1 eV of VASP's. Its effect on the slabs is untested. ", "warnings": ["MgSiAs₂'s bare levels, and so the dipole, are those of its partly filled plane, and may be far from a real surface's. So may the line-up, where the crystals hardly bond.", "Alone, the slab of MgSiAs₂ has rearranged, moving an atom of Si by 2.0 Å. Its bare levels are that slab's, and the work is measured against it."]}, "run_times": ["structure search with the learned potential PET-MAD and D3 (204 atoms): 895 s on 16 vCPUs (AMD EPYC).", "r²SCAN+rVV10 potentials and edges of a bulk crystal in our DFT code, 2 runs (8 to 14 atoms): 3 to 14 s each on 16 vCPUs (AMD EPYC, Intel Xeon).", "HSE06 band edges of a bulk crystal in our DFT code, 2 runs (8 to 14 atoms): 8 to 16 s each on 16 vCPUs (AMD EPYC).", "r²SCAN+rVV10 relaxation of a slab in our DFT code, 5 runs (64 to 204 atoms): 114 to 1,202 s each on 16 vCPUs (Intel Xeon).", "r²SCAN+rVV10 single point of a slab in our DFT code, 5 runs (64 to 204 atoms): 42 to 373 s each on 16 vCPUs (Intel Xeon)."]}